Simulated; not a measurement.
{"series": "Wet etching by H₃O⁺ (hydrolysis), with 2 further water molecules: SiF₃ bound to another Si through O", "what_changes": "the group that leaves", "about": "These values are gathered from the members' own records, and the series may have further members that aren't given here. A pair of members is compared in the methods that have both. The methods disagree on it if two put it in opposite orders, each by more than any stated margin, and it's otherwise too close to tell if one is within that margin. Signs are counted likewise. A percentage is null where the mean size is within the margin. Agreement between methods doesn't show that they're right.", "quantities": [{"quantity": "the free-energy barrier at 25 °C, in kJ/mol, as the largest rise from the separate reactants, their complex or an intermediate", "methods_and_checks": ["Each cluster is a free molecule, whose name gives the bond that breaks after a dash, or as atoms 1 and 2 of its SMILES, and one step's rate isn't a film's etch rate. The functionals' values are def2-TZVPD single points by PySCF 2.15.1, in SMD water unless another continuum is named, on B3LYP-D4's structures, which a learned potential proposed, and with B3LYP-D4's vibrations. Any CCSD(T) is Psi4 1.11's DLPNO, with MP2's correction to the basis limit and ωB97M-V's solvation. The separate reactants are the cluster alone, and the etchant with its waters, each at 1 mol/L but for water, which is pure. Every method's barrier is along the path whose top is the lowest found by ωB97M-V, though it may start from a minimum beside that path, and every method's highest free energy is on that same path, which needn't be the lowest by the other methods. These calculations missed their check against measurements. ωB97M-V's barriers are 13 kJ/mol (17%) off on average for molecules in water, and order 49 of 53 clearly different pairs rightly, but its differences are about as far off as the measured ones are large. Against films' etch rates it's 27 kJ/mol (30%) off for Si, Ge and their compounds, and 44 (54%) too low for metals' oxides. It orders only 24 of 35 clear pairs of films rightly, and wrongly makes nitride faster than silica in dilute HF, and Ge slower than Si in H₂O₂.", "H₃O⁺ has to stay beside the bond, and one of its own few waters attacks, so its barrier is probably higher than in a bath. ", "Water's own path also runs in such a bath, so a barrier above water's doesn't mean that this etchant slows the step."], "members": [{"member": "SiF₃–OSiH₃", "note": "Associative. Its record lists a doubt.", "PBE0-D3(BJ)": 66.9, "r²SCAN-D4": 62.4, "LC-ωPBE-D3(BJ)": 67.0, "CCSD(T)": 79.6, "ωB97M-V in C-PCM": 90.7}, {"member": "SiF₃–OSi(OH)₃", "note": "Associative.", "PBE0-D3(BJ)": 78.8, "r²SCAN-D4": 69.1, "LC-ωPBE-D3(BJ)": 74.9, "ωB97M-V in C-PCM": 76.2}]}, {"quantity": "the path's highest free energy above the separate reactants at 25 °C, in kJ/mol", "methods_and_checks": ["Each cluster is a free molecule, whose name gives the bond that breaks after a dash, or as atoms 1 and 2 of its SMILES, and one step's rate isn't a film's etch rate. The functionals' values are def2-TZVPD single points by PySCF 2.15.1, in SMD water unless another continuum is named, on B3LYP-D4's structures, which a learned potential proposed, and with B3LYP-D4's vibrations. Any CCSD(T) is Psi4 1.11's DLPNO, with MP2's correction to the basis limit and ωB97M-V's solvation. The separate reactants are the cluster alone, and the etchant with its waters, each at 1 mol/L but for water, which is pure. Every method's barrier is along the path whose top is the lowest found by ωB97M-V, though it may start from a minimum beside that path, and every method's highest free energy is on that same path, which needn't be the lowest by the other methods. These calculations missed their check against measurements. ωB97M-V's barriers are 13 kJ/mol (17%) off on average for molecules in water, and order 49 of 53 clearly different pairs rightly, but its differences are about as far off as the measured ones are large. Against films' etch rates it's 27 kJ/mol (30%) off for Si, Ge and their compounds, and 44 (54%) too low for metals' oxides. It orders only 24 of 35 clear pairs of films rightly, and wrongly makes nitride faster than silica in dilute HF, and Ge slower than Si in H₂O₂.", "H₃O⁺ has to stay beside the bond, and one of its own few waters attacks, so its barrier is probably higher than in a bath. ", "Water's own path also runs in such a bath, so a barrier above water's doesn't mean that this etchant slows the step."], "members": [{"member": "SiF₃–OSiH₃", "PBE0-D3(BJ)": 66.9, "r²SCAN-D4": 62.4, "LC-ωPBE-D3(BJ)": 67.0, "CCSD(T)": 79.6, "ωB97M-V in C-PCM": 90.7}, {"member": "SiF₃–OSi(OH)₃", "PBE0-D3(BJ)": 78.8, "r²SCAN-D4": 69.1, "LC-ωPBE-D3(BJ)": 74.9, "ωB97M-V in C-PCM": 76.2}]}]}